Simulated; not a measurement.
{"material": "Pmn2₁ Cu₃AsS₄(110) on Ibam SiSe₂(100)", "family": "junctions of semiconductors and insulators", "design": {"substrate": "SiSe2", "film": "Cu3AsS4", "fit": 1}, "method": "One abrupt interface between two stoichiometric slabs in vacuum, at 0 K, with the film strained to the substrate. Indices are on the axes of each space group's standard setting. Each crystal was relaxed beforehand in r²SCAN+rVV10 in VASP. The learned potential PET-MAD ranked its faces and endings, and with D3 chose the arrangement, and but for magnetic metals and some other magnets set the film's thinning and inner displacements and each slab's far face, which DFT holds as they are. r²SCAN+rVV10 in our DFT code (PAW, 480 eV, dipole correction) relaxed up to 6 Å on each side of the interface, and the same atoms of each slab alone, for up to three pairs of endings. The values are those of the pair with the highest work of separation less the cost of its two cuts, which is the potential's less what the bare slabs gain in DFT. Band edges are those of the unstrained bulk crystals in HSE06, plus any spin–orbit shift from r²SCAN in VASP, lined up by the atoms' potentials in each slab's middle, and followed to the interface along any field there.", "check_against_measurements": {"summary": "The valence offsets were compared with published measurements on 103 pairs, whatever face was measured, and the conduction offsets on 40, many of them derived from measured gaps. They were 0.91 and 0.93 eV off (root mean square). Half of the valence offsets were within 0.38 eV, but 19 missed by over 1 eV, and the worst by 3.9 eV. Sorted afterwards, those with a face that is said to be made neutral by a partly filled plane, or with a warning of a field, did no better than predicting no change, and those with a gap of over 6 eV were about 1.2 eV off. The work and the dipole are unchecked. About a fifth of the library was added after this comparison: most of its magnets, ordered alloys and semimetals, every crystal of over 24 atoms, and those with Pr, Nd or a noble gas.", "properties": {"valence offset": {"bar": "missed, with a mean error in a change of 0.92 eV, against a bar of 0.35 and 1.76 for predicting no change", "least_change_taken_as_resolved": "0.95 eV"}, "conduction offset": {"bar": "missed, with a mean error in a change of 0.70 eV, against a bar of 0.35 and 1.42 for predicting no change", "least_change_taken_as_resolved": "0.95 eV"}}}, "known_limit": "Our DFT code often warns that a k-mesh, which is shifted off Γ, lacks the crystal's symmetry. For 107 bulk crystals with that warning, the HSE06 gaps were within 0.1 eV of VASP's. Its effect on the slabs is untested.", "warnings": ["Nothing tests how far the two crystals would react in time, or whether this interface could be grown. Other faces, endings or oxygen contents can give very different values."], "substrate": {"formula": "SiSe2", "space_group": "Ibam", "lattice_lengths_A": [6.008, 9.642, 5.851], "face": "(100)", "cells_in_the_ending": 1, "outer_planes_before_relaxing": "Se₂, Si₂ at 1.3 Å, Se₂ at 2.6 Å", "on_the_relaxed_bare_face": "each element's outermost atom lies at a depth of 0.0 Å for Se and 1.3 Å for Si", "hse06_gap_eV": 2.66, "r2scan_rvv10_gap_without_spin_orbit_coupling_eV": 2.04, "spin_orbit_coupling_included": true, "bare_ionisation_energy_eV": 6.21, "bare_electron_affinity_eV": 3.55}, "film": {"formula": "Cu3AsS4", "space_group": "Pmn2_1", "lattice_lengths_A": [7.335, 6.383, 6.107], "face": "(110)", "cells_in_the_ending": 1, "outer_planes_before_relaxing": "CuS, CuS at 0.4 Å, CuS at 1.2 Å, AsS at 1.6 Å", "on_the_relaxed_bare_face": "each element's outermost atom lies at a depth of 0.0 Å for S, 0.7 Å for Cu and 1.7 Å for As", "note": "The lattice lengths are the unstrained crystal's, and the bare levels the strained film's.", "hse06_gap_eV": 0.97, "r2scan_rvv10_gap_without_spin_orbit_coupling_eV": 0.2, "spin_orbit_coupling_included": true, "bare_ionisation_energy_eV": 5.44, "bare_electron_affinity_eV": 4.47}, "fit": "1 cell of Cu₃AsS₄(110) on 1 of SiSe₂(100), with [001] along [001], in 56.4 Å² and 116 atoms; the film is strained by −0.8% and −4.2% in the plane and +2.2% along its normal", "values": {"valence_offset_eV": 1.18, "conduction_offset_eV": -0.51, "work_of_separation_J_per_m2": 0.32, "shortest_distance_across_A": 2.57, "interface_dipole_eV": 0.41, "alignment": "straddling (type I), with the lower conduction edge in Cu₃AsS₄ and the higher valence edge in Cu₃AsS₄"}, "standard_errors": {}, "definitions": {"valence_offset_eV": "The film's valence edge less the substrate's.", "conduction_offset_eV": "The film's conduction edge less the substrate's.", "work_of_separation_J_per_m2": "The energy to part the interface into two relaxed slabs, with the film still strained.", "shortest_distance_across_A": "The shortest distance between an atom of the substrate and one of the film.", "interface_dipole_eV": "How far joining raises the film's levels against the substrate's, from where a common vacuum level puts them."}, "search": ["the learned potential PET-MAD, with D3's dispersion, relaxed 32 placings, and has a work of separation of 0.37 J/m² for this one", "SiSe₂ ends, before relaxing and in one cell of its face, in Se₂, Si₂ at 1.3 Å, Se₂ at 2.6 Å", "Cu₃AsS₄ ends, before relaxing and in one cell of its face, in CuS, CuS at 0.4 Å, CuS at 1.2 Å, AsS at 1.6 Å"], "other_endings": [], "bonding": "shortest distance across 2.57 Å (Cu–Se, the film's atom first); contacts within 1.17 times their covalent radii and 0.7 Å of both atoms' shortest: Cu–Se 3.5 per nm² at 2.57–2.69 Å", "structure": {"cell_A": [[5.851, 0.0, 0.0], [0.0, 9.642, 0.0], [0.0, 0.0, 56.0]], "symbols": "Se Se Si Si Se Se Se Se Si Si Se Se Se Se Si Si Se Se Se Se Si Si Se Se Se Se Si Si Se Se Se Se Si Si Se Se Cu S S Cu Cu S As S S As S Cu Cu S S Cu Cu S S Cu Cu S As S S As S Cu Cu S S Cu Cu S S Cu Cu S As S S As S Cu Cu S S Cu Cu S S Cu Cu S As S S As S Cu Cu S S Cu Cu S S Cu Cu S As S S As S Cu Cu S S Cu", "substrate_atoms": 36, "positions_from_the_learned_potential_A": [[0.01, 3.61, 6.77], [2.93, 6.03, 6.79], [4.4, 4.81, 8.04], [1.47, 4.81, 8.04], [0.01, 6.03, 9.3], [2.94, 3.58, 9.29], [2.92, 8.45, 9.83], [5.85, 1.19, 9.84], [1.46, 0.0, 11.12], [4.39, 9.64, 11.12], [2.93, 1.2, 12.4], [0.0, 8.45, 12.4], [0.0, 3.62, 12.84], [2.93, 6.02, 12.84], [4.39, 4.82, 14.12], [1.46, 4.82, 14.12], [0.0, 6.02, 15.4], [2.93, 3.62, 15.4], [2.93, 8.45, 15.84], [0.0, 1.2, 15.84], [1.46, 0.0, 17.12], [4.39, 0.0, 17.12], [2.93, 1.2, 18.41], [0.0, 8.45, 18.41], [0.0, 3.62, 18.84], [2.93, 6.02, 18.84], [4.38, 4.82, 20.12], [1.46, 4.82, 20.12], [5.85, 6.0, 21.41], [2.92, 3.66, 21.43], [2.86, 8.43, 21.79], [5.76, 1.28, 21.86], [1.39, 0.02, 23.02], [4.31, 9.63, 23.06], [2.84, 1.25, 24.3], [5.8, 8.38, 24.24], [4.8, 8.68, 48.54], [2.77, 9.19, 49.23], [5.79, 6.72, 48.67], [2.0, 7.39, 48.22], [4.74, 2.78, 47.32], [2.71, 2.88, 48.09], [2.1, 0.84, 47.57], [5.73, 0.84, 47.62], [2.9, 6.18, 46.65], [5.1, 6.24, 46.63], [0.01, 4.2, 46.14], [2.24, 4.07, 46.24], [5.05, 0.11, 45.58], [2.81, 0.16, 45.52], [5.78, 7.66, 45.06], [2.17, 7.66, 45.1], [5.08, 3.5, 44.15], [2.86, 3.51, 44.16], [5.75, 1.39, 43.81], [2.12, 1.43, 43.8], [5.03, 6.94, 43.06], [2.81, 6.98, 42.98], [2.14, 4.89, 42.58], [5.79, 4.9, 42.54], [2.87, 0.72, 41.8], [5.07, 0.73, 41.78], [5.73, 8.28, 41.37], [2.11, 8.31, 41.3], [5.05, 4.18, 40.55], [2.83, 4.24, 40.54], [5.78, 2.09, 40.17], [2.15, 2.11, 40.16], [5.08, 7.67, 39.27], [2.85, 7.68, 39.26], [5.75, 5.54, 38.89], [2.12, 5.59, 38.88], [5.03, 1.46, 38.14], [2.81, 1.49, 38.06], [2.14, 9.05, 37.66], [5.79, 9.05, 37.62], [2.87, 4.88, 36.88], [5.07, 4.88, 36.86], [5.73, 2.8, 36.45], [2.11, 2.83, 36.38], [5.05, 8.34, 35.63], [2.83, 8.39, 35.62], [5.78, 6.25, 35.25], [2.15, 6.26, 35.24], [5.08, 2.19, 34.35], [2.85, 2.19, 34.34], [5.75, 0.05, 33.97], [2.12, 0.1, 33.96], [5.03, 5.61, 33.21], [2.81, 5.65, 33.14], [2.14, 3.56, 32.73], [5.79, 3.56, 32.7], [2.87, 9.03, 31.96], [5.07, 9.04, 31.93], [5.73, 6.95, 31.53], [2.11, 6.98, 31.46], [5.06, 2.85, 30.69], [2.84, 2.92, 30.7], [5.79, 0.76, 30.32], [2.16, 0.79, 30.34], [5.1, 6.3, 29.45], [2.86, 6.33, 29.45], [5.76, 4.18, 29.02], [2.14, 4.26, 29.0], [5.1, 0.17, 28.26], [2.86, 0.14, 28.29], [2.16, 7.72, 27.85], [5.8, 7.71, 27.84], [2.84, 3.48, 27.02], [5.07, 3.49, 26.97], [5.66, 1.44, 26.49], [2.0, 1.44, 26.72], [4.96, 6.64, 26.09], [2.82, 7.16, 25.82], [5.71, 4.71, 25.25], [1.9, 5.16, 25.93]], "relaxed_positions_A": [[0.01, 3.61, 6.77], [2.93, 6.03, 6.79], [4.4, 4.81, 8.04], [1.47, 4.81, 8.04], [0.01, 6.03, 9.3], [2.94, 3.58, 9.29], [2.92, 8.45, 9.83], [5.85, 1.19, 9.84], [1.46, 0.0, 11.12], [4.39, 9.64, 11.12], [2.93, 1.2, 12.4], [0.0, 8.45, 12.4], [0.0, 3.62, 12.84], [2.93, 6.02, 12.84], [4.39, 4.82, 14.12], [1.46, 4.82, 14.12], [0.0, 6.02, 15.4], [2.93, 3.62, 15.4], [2.93, 8.45, 15.84], [0.0, 1.2, 15.84], [1.46, 0.0, 17.12], [4.39, 0.0, 17.12], [2.93, 1.2, 18.41], [0.0, 8.45, 18.41], [0.0, 3.62, 18.84], [2.93, 6.02, 18.84], [4.39, 4.82, 20.13], [1.46, 4.82, 20.13], [5.85, 6.01, 21.42], [2.92, 3.65, 21.43], [2.86, 8.44, 21.79], [5.76, 1.28, 21.84], [1.4, 0.02, 23.03], [4.32, 9.64, 23.07], [2.84, 1.27, 24.29], [5.8, 8.39, 24.25], [4.81, 8.67, 48.54], [2.78, 9.17, 49.23], [5.8, 6.71, 48.67], [2.01, 7.38, 48.23], [4.75, 2.76, 47.32], [2.73, 2.87, 48.09], [2.11, 0.83, 47.57], [5.74, 0.82, 47.62], [2.91, 6.17, 46.65], [5.11, 6.22, 46.63], [0.02, 4.19, 46.15], [2.26, 4.05, 46.24], [5.06, 0.09, 45.58], [2.83, 0.14, 45.52], [5.79, 7.65, 45.06], [2.18, 7.64, 45.1], [5.09, 3.49, 44.15], [2.87, 3.5, 44.16], [5.76, 1.37, 43.81], [2.13, 1.42, 43.8], [5.05, 6.93, 43.06], [2.82, 6.97, 42.98], [2.15, 4.88, 42.58], [5.81, 4.88, 42.55], [2.88, 0.71, 41.81], [5.08, 0.71, 41.78], [5.75, 8.27, 41.38], [2.12, 8.3, 41.3], [5.06, 4.17, 40.55], [2.84, 4.22, 40.54], [5.79, 2.08, 40.17], [2.16, 2.09, 40.16], [5.09, 7.66, 39.27], [2.86, 7.67, 39.26], [5.76, 5.53, 38.89], [2.13, 5.58, 38.88], [5.05, 1.44, 38.14], [2.82, 1.48, 38.06], [2.15, 9.03, 37.66], [5.81, 9.04, 37.62], [2.88, 4.86, 36.89], [5.08, 4.87, 36.86], [5.75, 2.78, 36.46], [2.12, 2.81, 36.38], [5.06, 8.32, 35.63], [2.84, 8.38, 35.62], [5.79, 6.24, 35.25], [2.16, 6.25, 35.24], [5.09, 2.17, 34.35], [2.86, 2.18, 34.34], [5.76, 0.04, 33.97], [2.13, 0.09, 33.96], [5.05, 5.6, 33.22], [2.82, 5.63, 33.14], [2.15, 3.55, 32.74], [5.81, 3.55, 32.7], [2.88, 9.02, 31.96], [5.08, 9.02, 31.94], [5.75, 6.94, 31.53], [2.12, 6.97, 31.46], [5.06, 2.84, 30.71], [2.84, 2.91, 30.69], [5.79, 0.75, 30.33], [2.17, 0.77, 30.35], [5.1, 6.31, 29.44], [2.87, 6.32, 29.44], [5.76, 4.18, 29.04], [2.13, 4.24, 29.0], [5.09, 0.15, 28.26], [2.86, 0.13, 28.28], [2.16, 7.71, 27.84], [5.81, 7.71, 27.84], [2.86, 3.49, 27.02], [5.09, 3.49, 26.99], [5.67, 1.43, 26.5], [2.01, 1.46, 26.72], [4.94, 6.65, 26.11], [2.82, 7.17, 25.79], [5.71, 4.73, 25.26], [1.92, 5.15, 25.93]], "largest_force_eV_per_A": 0.024}, "run_times": ["structure search with the learned potential PET-MAD and D3 (116 atoms): 222 s on 16 vCPUs (AMD EPYC).", "r²SCAN+rVV10 potentials and edges of a bulk crystal in our DFT code, 2 runs (6 to 16 atoms): 6 to 9 s each on 16 vCPUs (AMD EPYC).", "HSE06 band edges of a bulk crystal in our DFT code, 2 runs (6 to 16 atoms): 11 to 26 s each on 16 vCPUs (AMD EPYC, Intel Xeon).", "r²SCAN+rVV10 relaxation of a slab in our DFT code, 3 runs (36 to 116 atoms): 33 to 363 s each on 16 vCPUs (Intel Xeon).", "r²SCAN+rVV10 single point of a slab in our DFT code, 3 runs (36 to 116 atoms): 12 to 145 s each on 16 vCPUs (AMD EPYC, Intel Xeon)."]}